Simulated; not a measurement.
{"property": "how strain changes a point defect's energies", "host": "zircon-type HfSiO4", "formula": "HfSiO4", "defect": "Mn on a site of Hf", "symbol": "Mn_Hf", "method": "Plane-wave PAW DFT, in a supercell of 180 sites with one k-point away from Γ, Gaussian smearing of 0.01 eV and no symmetry, at 0 K and without vibrations, dispersion or spin–orbit coupling. Each charge starts from its own lowest site, structure and spin, which a search of many sites, rebonded shapes and random moves had found in r²SCAN and HSE06, without strain. HSE06 relaxed the atoms to 0.005 eV/Å without strain, and to 0.01 at each strain of the series. DD-r²SCAN and r²SCAN each moved the atoms again, without strain. Each method has its own lattice and elastic constants, and its cutoff's middle is 510 eV in HSE06, 570 eV in DD-r²SCAN and 570 eV in r²SCAN. DD-r²SCAN is a dielectric-dependent global hybrid on r²SCAN, whose 26.9% of exact exchange is the inverse of r²SCAN's optical permittivity. Each relaxed cell was searched for lower electronic states, with an open shell's net spin held. A strained one starts from the unstrained structure and magnetic order, so another form may come lower under strain. Dipoles come from the stress less the perfect supercell's, averaged over the defect's own symmetry. Charged formation energies have Kumagai and Oba's correction, with r²SCAN's static permittivity and its slope in the strain. Their dipoles take the band edge's own slope, in place of the program's estimated offset.", "known_error": "Against measurements, and as a share of their mean size, HSE06 missed the volumes of 12 dopants in Si, Ge, GaAs and diamond by 20% on average, the pressure shifts of 16 levels in Si, Ge, GaAs and InP by 19%, and the traceless dipoles of 6 defects in Si and diamond by 26%, with every clear sign right. Most of those levels' shifts are largely the band's own. No other host was checked, and so no oxide or nitride.", "definitions": "Strain and stress are positive in tension. The conventional cell's a lies along x and its b in the plane of x and y, and tensors are listed as xx, yy, zz, yz, xz and xy. The elastic dipole is minus the formation energy's slope in the strain, with the atoms' chemical potentials fixed. The relaxation volume is that energy's slope in the pressure, where 1 Å³ is 6.24 meV/GPa. It's the crystal's change of volume at a fixed number of sites. An atom's listed neighbours are only its nearest, and may leave out bonds that are over about a tenth longer. A charged defect's values depend on where its electrons go, and have the Fermi level tied to the valence band's top unless they name the conduction band. Where a strain splits either edge, dipoles and slopes take its mean, while the series takes the highest valence state and the lowest conduction one. Under biaxial strain the crystal is a film on the named plane with a free face, and under uniaxial stress a bar along the named direction with free sides, both by linear elasticity. Slopes are for the printed orientation under each equivalent plane or direction. The series takes at each sign the one that lowers the energy most, as if the defect could turn. Each charge is oriented and turned by itself, so the difference of two charges' printed slopes needn't be a level's. The values hold only for the printed form and its copies under the host's symmetry. Any form on an unlike site or along an unlike bond wasn't strained, though it can lie close in energy and have slopes of the other sign.", "notes": ["By the search it can also take the charge +1 and +2, at which it wasn't strained.", "All the methods share a supercell and k-point that needn't have the host's symmetry. Where an unpaired electron has nearly equal orbitals to choose from, that can pick one or turn the dipole."], "host_crystal": {"space_group": "I4_1/amd", "a_b_c_Å": {"HSE06": [6.591, 6.591, 5.958], "DD-r²SCAN": [6.552, 6.552, 5.937], "r²SCAN": [6.581, 6.581, 5.971]}, "volume_per_atom_Å3": {"HSE06": 10.78, "DD-r²SCAN": 10.62, "r²SCAN": 10.78}, "bulk_modulus_GPa": {"HSE06": 231, "DD-r²SCAN": 248, "r²SCAN": 235}, "elastic_constants_in_HSE06_GPa": {"C11": 438, "C12": 66, "C13": 155, "C33": 507, "C44": 116, "C66": 53}, "band_gap_eV": {"HSE06": 7.24, "DD-r²SCAN": 8.67, "r²SCAN": 5.99}, "gap_under_pressure_meV_per_GPa": {"HSE06": 24.6, "DD-r²SCAN": 24.3, "r²SCAN": 24.8}, "dipole_to_add_per_unit_charge_for_the_conduction_band_in_HSE06_eV": [5.8, 5.8, 5.3, 0.0, 0.0, 0.0]}, "states": [{"charge": 0, "net_spin_μB": 3, "structure_in_HSE06": {"point_group_within_0.04_Å": "mm2", "in_words": "One Mn has 4 O at 1.90 to 1.92 Å, 2 O at 2.11 Å and 1 Si at 2.65 Å, and lies 0.43 Å from a site of Hf, which in the perfect crystal has 8 neighbours at a mean 2.19 Å. The largest moments, in μB, are 3.01 on Mn.", "nearest_atoms_Å": ["Mn 0.00 0.00 0.00", "O 1.17 0.00 -1.50", "O -1.17 0.00 -1.50", "O 0.00 1.92 -0.03", "O 0.00 -1.92 -0.03", "O 1.96 0.00 0.78", "O -1.96 0.00 0.78", "Si 0.00 0.00 -2.65"]}, "Bader_charges_and_volumes_in_HSE06": "Mn +2.13 e and 7.2 Å³; the perfect host's Hf +2.85 e and 9.4 Å³; the perfect host's O -1.54 e and 13.1 Å³; the perfect host's Si +3.30 e and 2.8 Å³", "elastic_dipole_eV": {"HSE06": [-11.6, -11.2, 0.7, 0.0, 0.0, 0.0], "DD-r²SCAN": [-13.3, -12.2, -0.2, 0.0, 0.0, 0.0], "r²SCAN": [-12.2, -10.8, 0.4, 0.0, 0.0, 0.0]}, "relaxation_volume_Å3": {"HSE06": -6.1, "DD-r²SCAN": -6.4, "r²SCAN": -6.0}, "slopes_of_the_formation_energy": {"meV_per_%_of_biaxial_strain": {"(0 0 1)": {"HSE06": 232, "DD-r²SCAN": 254, "r²SCAN": 233}}, "meV_per_%_of_strain_under_uniaxial_stress": {"[1 0 0]": {"HSE06": 112, "DD-r²SCAN": 126, "r²SCAN": 118}, "[0 1 0]": {"HSE06": 109, "DD-r²SCAN": 114, "r²SCAN": 103}}}}, {"charge": -1, "net_spin_μB": 4, "structure_in_HSE06": {"point_group_within_0.04_Å": "mm2", "in_words": "One Mn has 6 O at 1.97 to 2.21 Å, and lies 0.19 Å from a site of Hf, which in the perfect crystal has 8 neighbours at a mean 2.19 Å. The largest moments, in μB, are 3.73 on Mn.", "nearest_atoms_Å": ["Mn 0.00 0.00 0.00", "O 0.00 1.96 -0.20", "O 0.00 -1.96 -0.20", "O 2.03 0.00 0.55", "O -2.03 0.00 0.55", "O 1.24 0.00 -1.82", "O -1.24 0.00 -1.82"]}, "Bader_charges_and_volumes_in_HSE06": "Mn +2.00 e and 7.9 Å³", "elastic_dipole_eV": {"HSE06": [-5.5, -9.6, 3.7, 0.0, 0.0, 0.0], "DD-r²SCAN": [-6.6, -10.3, 3.2, 0.0, 0.0, 0.0], "r²SCAN": [-5.5, -9.2, 3.7, 0.0, 0.0, 0.0]}, "relaxation_volume_Å3": {"HSE06": -3.5, "DD-r²SCAN": -3.7, "r²SCAN": -3.3}, "relaxation_volume_with_the_Fermi_level_at_the_conduction_band_Å3": {"HSE06": -7.5, "DD-r²SCAN": -7.6, "r²SCAN": -7.3}, "slopes_of_the_formation_energy": {"meV_per_%_of_biaxial_strain": {"(0 0 1)": {"HSE06": 174, "DD-r²SCAN": 188, "r²SCAN": 170}}, "meV_per_%_of_strain_under_uniaxial_stress": {"[1 0 0]": {"HSE06": 61, "DD-r²SCAN": 69, "r²SCAN": 62}, "[0 1 0]": {"HSE06": 105, "DD-r²SCAN": 109, "r²SCAN": 100}}}}, {"charge": -2, "net_spin_μB": 5, "structure_in_HSE06": {"point_group_within_0.04_Å": "-42m", "in_words": "One Mn has 4 O at 2.17 Å and 4 O at 2.41 to 2.42 Å, and lies on a site of Hf, which in the perfect crystal has 8 neighbours at a mean 2.19 Å. The largest moments, in μB, are 4.60 on Mn.", "nearest_atoms_Å": ["Mn 0.00 0.00 0.00", "O 0.00 2.14 -0.38", "O 2.14 0.00 0.38", "O -2.14 0.00 0.38", "O 0.00 -2.14 -0.38", "O 0.00 -1.28 2.04", "O 1.28 0.00 -2.05", "O 0.00 1.28 2.04", "O -1.28 0.00 -2.04"]}, "Bader_charges_and_volumes_in_HSE06": "Mn +1.62 e and 9.2 Å³", "elastic_dipole_eV": {"HSE06": [7.6, 7.6, 12.6, 0.0, 0.0, 0.0], "DD-r²SCAN": [7.5, 7.5, 12.7, 0.0, 0.0, 0.0], "r²SCAN": [7.0, 7.0, 11.9, 0.0, 0.0, 0.0]}, "relaxation_volume_Å3": {"HSE06": 6.0, "DD-r²SCAN": 5.6, "r²SCAN": 5.6}, "relaxation_volume_with_the_Fermi_level_at_the_conduction_band_Å3": {"HSE06": -1.9, "DD-r²SCAN": -2.2, "r²SCAN": -2.4}, "slopes_of_the_formation_energy": {"meV_per_%_of_biaxial_strain": {"(0 0 1)": {"HSE06": -74, "DD-r²SCAN": -74, "r²SCAN": -66}}, "meV_per_%_of_strain_under_uniaxial_stress": {"[1 0 0], [0 1 0]": {"HSE06": -35, "DD-r²SCAN": -35, "r²SCAN": -31}}}}], "levels": [{"transition": "(0/-1)", "above_the_valence_band_eV": {"HSE06": 1.3, "DD-r²SCAN": 1.73, "r²SCAN": 1.1}, "growth_of_its_distance_from_the_valence_band_meV_per_GPa": {"HSE06": 16, "DD-r²SCAN": 16, "r²SCAN": 17}, "growth_of_its_distance_from_the_conduction_band_meV_per_GPa": {"HSE06": 9, "DD-r²SCAN": 8, "r²SCAN": 8}}, {"transition": "(-1/-2)", "above_the_valence_band_eV": {"HSE06": 2.92, "DD-r²SCAN": 3.58, "r²SCAN": 2.54}, "growth_of_its_distance_from_the_valence_band_meV_per_GPa": {"HSE06": 60, "DD-r²SCAN": 58, "r²SCAN": 55}, "growth_of_its_distance_from_the_conduction_band_meV_per_GPa": {"HSE06": -35, "DD-r²SCAN": -34, "r²SCAN": -30}}], "agreement_of_the_methods": "Each of the defect's volumes and slopes has 3 methods. Of the 17 that aren't close to zero, they agree on every sign, and their range is a median 10% of the largest size. They agree on the order of the charges' volumes.", "series_in_HSE06": {"hydrostatic_pressure": {"volume_change_%": [-1.5, 0.0, 1.5], "pressure_GPa": [3.61, 0.0, -3.33], "band_gap_eV": [7.323, 7.238, 7.152], "charge_0": {"change_in_formation_energy_meV": [-143, 0, 120], "mean_distance_from_Mn_to_its_6_nearest_O_Å": [1.961, 1.976, 1.991]}, "charge_-1": {"change_in_formation_energy_meV": [-87, 0, 68], "mean_distance_from_Mn_to_its_5_nearest_O_Å": [2.056, 2.071, 2.087]}, "charge_-2": {"change_in_formation_energy_meV": [124, 0, -139], "mean_distance_from_Mn_to_its_8_nearest_O_Å": [2.277, 2.292, 2.309]}, "(0/-1)_above_the_valence_band_eV": [1.356, 1.301, 1.248], "(-1/-2)_above_the_valence_band_eV": [3.134, 2.923, 2.716]}, "biaxial_strain_on_(0 0 1)": {"strain_%": [-2.0, -1.0, 0.0, 1.0, 2.0], "stress_GPa": [-9.11, -4.33, 0.0, 3.88, 7.31], "volume_change_per_unit_strain": 1.39, "band_gap_eV": [7.374, 7.32, 7.238, 7.15, 7.062], "rise_of_the_valence_top_beyond_its_mean_slope_meV": [-2, 1, 0, 5, 11], "charge_0": {"change_in_formation_energy_meV": [-546, -253, 0, 212, 381], "mean_distance_from_Mn_to_its_6_nearest_O_Å": [1.939, 1.957, 1.976, 1.996, 2.018]}, "charge_-1": {"change_in_formation_energy_meV": [-410, -192, 0, 154, 274], "mean_distance_from_Mn_to_its_5_nearest_O_Å": [2.033, 2.051, 2.071, 2.093, 2.117]}, "charge_-2": {"change_in_formation_energy_meV": [106, 60, 0, -95, -212], "mean_distance_from_Mn_to_its_8_nearest_O_Å": [2.272, 2.282, 2.292, 2.303, 2.315]}, "(0/-1)_above_the_valence_band_eV": [1.437, 1.361, 1.301, 1.243, 1.194], "(-1/-2)_above_the_valence_band_eV": [3.439, 3.175, 2.923, 2.674, 2.437]}, "uniaxial_stress_along_[1 0 0]_unless_another_is_named": {"strain_%": [-1.0, 0.0, 1.0], "stress_GPa": [-4.05, 0.0, 3.74], "volume_change_per_unit_strain": 0.66, "band_gap_eV": [7.277, 7.238, 7.197], "charge_0": {"direction": ["[1 0 0]", null, "[0 1 0]"], "change_in_formation_energy_meV": [-126, 0, 105], "mean_distance_from_Mn_to_its_6_nearest_O_Å": [1.963, 1.976, 1.981]}, "charge_-1": {"direction": ["[0 1 0]", null, "[1 0 0]"], "change_in_formation_energy_meV": [-110, 0, 48], "mean_distance_from_Mn_to_its_5_nearest_O_Å": [2.064, 2.071, 2.085]}, "charge_-2": {"change_in_formation_energy_meV": [28, 0, -45], "mean_distance_from_Mn_to_its_8_nearest_O_Å": [2.288, 2.292, 2.298]}, "(0/-1)_above_the_valence_band_eV": [1.317, 1.301, 1.244], "(-1/-2)_above_the_valence_band_eV": [3.061, 2.923, 2.829]}}, "run_times": ["HSE06 relaxation and search for lower states of the perfect supercell, in the DFT code (180 atoms): 38 s on one H200.", "HSE06 relaxation and search for lower states, in the DFT code, 3 runs (180 atoms): 36 to 42 s each on one H100.", "HSE06 relaxations and searches for lower states under strain of the perfect supercell, in the DFT code, 4 runs (180 atoms): 69 to 143 s each on one H200.", "HSE06 relaxations and searches for lower states under strain, in the DFT code, 3 runs (180 atoms): 224 to 270 s each on one H100.", "DD-r²SCAN relaxation and search for lower states of the perfect supercell, in the DFT code (180 atoms): 55 s on one H200.", "DD-r²SCAN relaxation and search for lower states, in the DFT code, 3 runs (180 atoms): 67 to 76 s each on one H100.", "r²SCAN relaxation and search for lower states of the perfect supercell, in the DFT code (180 atoms): 201 s on 16 vCPUs (AMD EPYC).", "r²SCAN relaxation and search for lower states, in the DFT code, 3 runs (180 atoms): 203 to 619 s each on 16 vCPUs (AMD EPYC, Intel Xeon)."]}